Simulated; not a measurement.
{"series": "added HF, on fluorinated bixbyite Y₂O₃(111), with 3.1 bridging F per nm²", "what_changes": "the coverage", "about": "These values are gathered from the members' own records, and the series may have further members that aren't given here. A pair of members is compared in the methods that have both. The methods disagree on it if two put it in opposite orders, each by more than any stated margin, and it's otherwise too close to tell if one is within that margin. Signs are counted likewise. A percentage is null where the mean size is within the margin. Agreement between methods doesn't show that they're right.", "quantities": [{"quantity": "the mean energy of HF(g) → HF(surface, split or whole), in eV", "methods_and_checks": ["r²SCAN+rVV10, on the lowest structures that a search on learned potentials and DFT's relaxations found. A mean or a change counts from the starting surface. RPBE, rev-vdW-DF2 and HSE06 are single points on the r²SCAN+rVV10 structures and lattice, and of those only rev-vdW-DF2 has dispersion. The cell keeps the untreated lattice, so a modified layer can be strained. Energies have no zero-point, thermal or spin–orbit terms, and none is a barrier. These values haven't been checked against measurements."], "members": [{"member": "0.5 per nm², or 1 for each (1×1) cell of the unreconstructed face", "note": "Back bonds broken in the cell: 0. Added atoms that lie beneath a neighbour, other than H on N, O or a halogen: 1. Still whole: 0 of the 1 HF.", "r²SCAN+rVV10": -2.48, "RPBE": -1.47, "rev-vdW-DF2": -2.14, "HSE06": -2.07}, {"member": "1.0 per nm², or 2 for each (1×1) cell of the unreconstructed face", "note": "Back bonds broken in the cell: 0. Added atoms that lie beneath a neighbour, other than H on N, O or a halogen: 1. Still whole: 0 of the 2 HF.", "r²SCAN+rVV10": -2.5, "RPBE": -1.72, "rev-vdW-DF2": -2.22, "HSE06": -2.2}, {"member": "2.1 per nm², or 4 for each (1×1) cell of the unreconstructed face", "note": "Back bonds broken in the cell: 0. Added atoms that lie beneath a neighbour, other than H on N, O or a halogen: 3. Still whole: 0 of the 4 HF.", "r²SCAN+rVV10": -2.48, "RPBE": -1.64, "rev-vdW-DF2": -2.18, "HSE06": -2.14}, {"member": "3.1 per nm², or 6 for each (1×1) cell of the unreconstructed face", "note": "Back bonds broken in the cell: 2. Added atoms that lie beneath a neighbour, other than H on N, O or a halogen: 2. Still whole: 0 of the 6 HF. New bonds among the surface's own atoms: 4 Y–O.", "r²SCAN+rVV10": -2.47, "RPBE": -1.64, "rev-vdW-DF2": -2.17, "HSE06": -2.12}, {"member": "4.1 per nm², or 8 for each (1×1) cell of the unreconstructed face", "note": "Back bonds broken in the cell: 2. Added atoms that lie beneath a neighbour, other than H on N, O or a halogen: 3. Still whole: 0 of the 8 HF. New bonds among the surface's own atoms: 2 Y–O.", "r²SCAN+rVV10": -2.38, "RPBE": -1.57, "rev-vdW-DF2": -2.09, "HSE06": -2.05}], "agreement": {"margin": 0.03, "all methods": {"on_each_member's_sign": {"agree": 5, "disagree": 0}, "on_each_pair's_order": {"agree": 3, "disagree": 1, "too_close_to_tell": 6}}, "RPBE against r²SCAN+rVV10": {"on_each_member's_sign": {"agree": 5, "disagree": 0}, "on_each_pair's_order": {"agree": 3, "disagree": 1, "too_close_to_tell": 6}, "mean_difference": 0.854, "mean_absolute_difference_as_percent_of_the_mean_size": 34.7, "mean_absolute_difference_in_changes_between_members_as_percent_of_their_mean_size": 196.0}, "rev-vdW-DF2 against r²SCAN+rVV10": {"on_each_member's_sign": {"agree": 5, "disagree": 0}, "on_each_pair's_order": {"agree": 4, "disagree": 0, "too_close_to_tell": 6}, "mean_difference": 0.302, "mean_absolute_difference_as_percent_of_the_mean_size": 12.3, "mean_absolute_difference_in_changes_between_members_as_percent_of_their_mean_size": 52.0}, "HSE06 against r²SCAN+rVV10": {"on_each_member's_sign": {"agree": 5, "disagree": 0}, "on_each_pair's_order": {"agree": 3, "disagree": 0, "too_close_to_tell": 7}, "mean_difference": 0.346, "mean_absolute_difference_as_percent_of_the_mean_size": 14.1, "mean_absolute_difference_in_changes_between_members_as_percent_of_their_mean_size": 96.0}}}, {"quantity": "the rise of the vacuum level over the slab's inside, in eV", "methods_and_checks": ["r²SCAN+rVV10, on the lowest structures that a search on learned potentials and DFT's relaxations found. A mean or a change counts from the starting surface. RPBE, rev-vdW-DF2 and HSE06 are single points on the r²SCAN+rVV10 structures and lattice, and of those only rev-vdW-DF2 has dispersion. The cell keeps the untreated lattice, so a modified layer can be strained. Energies have no zero-point, thermal or spin–orbit terms, and none is a barrier. These values haven't been checked against measurements. A rebuilt layer's shift of levels depends on the structure that its search ended in, which all the methods share. In 76 such layers a second search moved it by a mean 22% (0.24 eV) in r²SCAN+rVV10, and by up to 2 eV, with a change of sign. It moved 78 plain overlayers' shifts by a mean 4%, and seven of those by 0.05 to 0.5 eV."], "members": [{"member": "0.5 per nm², or 1 for each (1×1) cell of the unreconstructed face", "r²SCAN+rVV10": -0.31, "RPBE": -0.28, "rev-vdW-DF2": -0.29, "HSE06": -0.32}, {"member": "1.0 per nm², or 2 for each (1×1) cell of the unreconstructed face", "r²SCAN+rVV10": -0.3, "RPBE": -0.28, "rev-vdW-DF2": -0.29, "HSE06": -0.31}, {"member": "2.1 per nm², or 4 for each (1×1) cell of the unreconstructed face", "r²SCAN+rVV10": -0.71, "RPBE": -0.65, "rev-vdW-DF2": -0.69, "HSE06": -0.73}, {"member": "3.1 per nm², or 6 for each (1×1) cell of the unreconstructed face", "r²SCAN+rVV10": -1.1, "RPBE": -1.01, "rev-vdW-DF2": -1.07, "HSE06": -1.13}, {"member": "4.1 per nm², or 8 for each (1×1) cell of the unreconstructed face", "r²SCAN+rVV10": -0.97, "RPBE": -0.88, "rev-vdW-DF2": -0.95, "HSE06": -1.0}], "agreement": {"margin": 0.03, "all methods": {"on_each_member's_sign": {"agree": 5, "disagree": 0}, "on_each_pair's_order": {"agree": 9, "disagree": 0, "too_close_to_tell": 1}}, "RPBE against r²SCAN+rVV10": {"on_each_member's_sign": {"agree": 5, "disagree": 0}, "on_each_pair's_order": {"agree": 9, "disagree": 0, "too_close_to_tell": 1}, "mean_difference": 0.058, "mean_absolute_difference_as_percent_of_the_mean_size": 8.6, "mean_absolute_difference_in_changes_between_members_as_percent_of_their_mean_size": 8.8}, "rev-vdW-DF2 against r²SCAN+rVV10": {"on_each_member's_sign": {"agree": 5, "disagree": 0}, "on_each_pair's_order": {"agree": 9, "disagree": 0, "too_close_to_tell": 1}, "mean_difference": 0.02, "mean_absolute_difference_as_percent_of_the_mean_size": 2.9, "mean_absolute_difference_in_changes_between_members_as_percent_of_their_mean_size": 1.8}, "HSE06 against r²SCAN+rVV10": {"on_each_member's_sign": {"agree": 5, "disagree": 0}, "on_each_pair's_order": {"agree": 9, "disagree": 0, "too_close_to_tell": 1}, "mean_difference": -0.02, "mean_absolute_difference_as_percent_of_the_mean_size": 2.9, "mean_absolute_difference_in_changes_between_members_as_percent_of_their_mean_size": 2.7}}}, {"quantity": "the energy to take off YF₃(g), in eV", "methods_and_checks": ["r²SCAN+rVV10. Each value is one local removal from the lowest structure that a search found, with ligands from within 5 Å. What stays behind was only relaxed, so a value is an upper bound, and can jump by several eV between members with the atom that was within reach and how well its hole heals. All the methods share those structures, so their agreement doesn't make such a jump a trend in etching. None has been checked against a measurement. RPBE, rev-vdW-DF2 and HSE06 are single points on the r²SCAN+rVV10 structures and lattice, and of those only rev-vdW-DF2 has dispersion. The cell keeps the untreated lattice, so a modified layer can be strained. Energies have no zero-point, thermal or spin–orbit terms, and none is a barrier."], "members": [{"member": "0.5 per nm², or 1 for each (1×1) cell of the unreconstructed face", "note": "Bonds cut: 3 Y–O and 8 Y–F. It had 3 of its 3 ligands already.", "r²SCAN+rVV10": 8.6, "RPBE": 5.63, "rev-vdW-DF2": 7.66, "HSE06": 7.33}, {"member": "1.0 per nm², or 2 for each (1×1) cell of the unreconstructed face", "note": "Bonds cut: 3 Y–O and 8 Y–F. It had 3 of its 3 ligands already.", "r²SCAN+rVV10": 8.6, "RPBE": 5.64, "rev-vdW-DF2": 7.66, "HSE06": 7.3}, {"member": "2.1 per nm², or 4 for each (1×1) cell of the unreconstructed face", "note": "Bonds cut: 5 Y–O and 8 Y–F. It had 1 of its 3 ligands, and took 2 from other atoms.", "r²SCAN+rVV10": 8.11, "RPBE": 5.46, "rev-vdW-DF2": 7.27, "HSE06": 6.87}, {"member": "3.1 per nm², or 6 for each (1×1) cell of the unreconstructed face", "note": "Bonds cut: 3 Y–O and 8 Y–F. It had 3 of its 3 ligands already.", "r²SCAN+rVV10": 8.08, "RPBE": 5.24, "rev-vdW-DF2": 7.17, "HSE06": 6.78}, {"member": "4.1 per nm², or 8 for each (1×1) cell of the unreconstructed face", "note": "Bonds cut: 5 Y–O and 6 Y–F. It had 2 of its 3 ligands, and took 1 from other atoms.", "r²SCAN+rVV10": 7.25, "RPBE": 4.31, "rev-vdW-DF2": 6.35, "HSE06": 6.01}], "agreement": {"margin": 0.03, "all methods": {"on_each_member's_sign": {"agree": 5, "disagree": 0}, "on_each_pair's_order": {"agree": 8, "disagree": 0, "too_close_to_tell": 2}}, "RPBE against r²SCAN+rVV10": {"on_each_member's_sign": {"agree": 5, "disagree": 0}, "on_each_pair's_order": {"agree": 8, "disagree": 0, "too_close_to_tell": 2}, "mean_difference": -2.87, "mean_absolute_difference_as_percent_of_the_mean_size": 35.3, "mean_absolute_difference_in_changes_between_members_as_percent_of_their_mean_size": 23.6}, "rev-vdW-DF2 against r²SCAN+rVV10": {"on_each_member's_sign": {"agree": 5, "disagree": 0}, "on_each_pair's_order": {"agree": 8, "disagree": 0, "too_close_to_tell": 2}, "mean_difference": -0.906, "mean_absolute_difference_as_percent_of_the_mean_size": 11.1, "mean_absolute_difference_in_changes_between_members_as_percent_of_their_mean_size": 7.5}, "HSE06 against r²SCAN+rVV10": {"on_each_member's_sign": {"agree": 5, "disagree": 0}, "on_each_pair's_order": {"agree": 8, "disagree": 0, "too_close_to_tell": 2}, "mean_difference": -1.27, "mean_absolute_difference_as_percent_of_the_mean_size": 15.6, "mean_absolute_difference_in_changes_between_members_as_percent_of_their_mean_size": 5.6}}}, {"quantity": "the energy to take off H₂O(g), in eV", "methods_and_checks": ["r²SCAN+rVV10. Each value is one local removal from the lowest structure that a search found, with ligands from within 5 Å. What stays behind was only relaxed, so a value is an upper bound, and can jump by several eV between members with the atom that was within reach and how well its hole heals. All the methods share those structures, so their agreement doesn't make such a jump a trend in etching. None has been checked against a measurement. RPBE, rev-vdW-DF2 and HSE06 are single points on the r²SCAN+rVV10 structures and lattice, and of those only rev-vdW-DF2 has dispersion. The cell keeps the untreated lattice, so a modified layer can be strained. Energies have no zero-point, thermal or spin–orbit terms, and none is a barrier."], "members": [{"member": "1.0 per nm², or 2 for each (1×1) cell of the unreconstructed face", "note": "Bonds cut: 3 Y–O and 2 O–H. It had none of its 2 ligands, and took 2 from other atoms. With the rest in its lowest known form it would be 1.89 eV in r²SCAN+rVV10.", "r²SCAN+rVV10": 4.3, "RPBE": 3.56, "rev-vdW-DF2": 4.01, "HSE06": 4.04}, {"member": "2.1 per nm², or 4 for each (1×1) cell of the unreconstructed face", "note": "Bonds cut: 3 Y–O and 1 O–H. It had 1 of its 2 ligands, and took 1 from other atoms.", "r²SCAN+rVV10": 1.79, "RPBE": 0.88, "rev-vdW-DF2": 1.52, "HSE06": 1.4}, {"member": "3.1 per nm², or 6 for each (1×1) cell of the unreconstructed face", "note": "Bonds cut: 3 Y–O and 1 O–H. It had 1 of its 2 ligands, and took 1 from other atoms.", "r²SCAN+rVV10": 1.84, "RPBE": 0.95, "rev-vdW-DF2": 1.57, "HSE06": 1.45}, {"member": "4.1 per nm², or 8 for each (1×1) cell of the unreconstructed face", "note": "Bonds cut: 3 Y–O and 1 O–H. It had 1 of its 2 ligands, and took 1 from other atoms.", "r²SCAN+rVV10": 1.51, "RPBE": 0.85, "rev-vdW-DF2": 1.33, "HSE06": 1.29}], "agreement": {"margin": 0.03, "all methods": {"on_each_member's_sign": {"agree": 4, "disagree": 0}, "on_each_pair's_order": {"agree": 5, "disagree": 0, "too_close_to_tell": 1}}, "RPBE against r²SCAN+rVV10": {"on_each_member's_sign": {"agree": 4, "disagree": 0}, "on_each_pair's_order": {"agree": 5, "disagree": 0, "too_close_to_tell": 1}, "mean_difference": -0.8, "mean_absolute_difference_as_percent_of_the_mean_size": 33.9, "mean_absolute_difference_in_changes_between_members_as_percent_of_their_mean_size": 10.7}, "rev-vdW-DF2 against r²SCAN+rVV10": {"on_each_member's_sign": {"agree": 4, "disagree": 0}, "on_each_pair's_order": {"agree": 6, "disagree": 0}, "mean_difference": -0.253, "mean_absolute_difference_as_percent_of_the_mean_size": 10.7, "mean_absolute_difference_in_changes_between_members_as_percent_of_their_mean_size": 3.9}, "HSE06 against r²SCAN+rVV10": {"on_each_member's_sign": {"agree": 4, "disagree": 0}, "on_each_pair's_order": {"agree": 6, "disagree": 0}, "mean_difference": -0.315, "mean_absolute_difference_as_percent_of_the_mean_size": 13.3, "mean_absolute_difference_in_changes_between_members_as_percent_of_their_mean_size": 7.6}}}]}